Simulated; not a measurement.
{"property": "how strain changes a point defect's energies", "host": "zinc-blende GaSb", "formula": "GaSb", "defect": "Ti on a site of Ga", "symbol": "Ti_Ga", "method": "Plane-wave PAW DFT, in a supercell of 256 sites with one k-point away from Γ, Gaussian smearing of 0.01 eV and no symmetry, at 0 K and without vibrations, dispersion or spin–orbit coupling. Each charge starts from its own lowest site, structure and spin, which a search of many sites, rebonded shapes and random moves had found in r²SCAN and HSE06, without strain. HSE06 relaxed the atoms to 0.005 eV/Å without strain, and to 0.01 at each strain of the series. DD-r²SCAN and r²SCAN each moved the atoms again, without strain. Each method has its own lattice and elastic constants, and its cutoff's middle is 390 eV in HSE06, 450 eV in DD-r²SCAN and 450 eV in r²SCAN. DD-r²SCAN is a dielectric-dependent global hybrid on r²SCAN, whose 6.5% of exact exchange is the inverse of r²SCAN's optical permittivity. Each relaxed cell was searched for lower electronic states, with an open shell's net spin held. A strained one starts from the unstrained structure and magnetic order, so another form may come lower under strain. Dipoles come from the stress less the perfect supercell's, averaged over the defect's own symmetry. Charged formation energies have Kumagai and Oba's correction, with r²SCAN's static permittivity and its slope in the strain. Their dipoles take the band edge's own slope, in place of the program's estimated offset.", "known_error": "Against measurements, and as a share of their mean size, HSE06 missed the volumes of 12 dopants in Si, Ge, GaAs and diamond by 20% on average, the pressure shifts of 16 levels in Si, Ge, GaAs and InP by 19%, and the traceless dipoles of 6 defects in Si and diamond by 26%, with every clear sign right. Most of those levels' shifts are largely the band's own. No other host was checked, and so no oxide or nitride.", "definitions": "Strain and stress are positive in tension. The conventional cell's a lies along x and its b in the plane of x and y, and tensors are listed as xx, yy, zz, yz, xz and xy. The elastic dipole is minus the formation energy's slope in the strain, with the atoms' chemical potentials fixed. The relaxation volume is that energy's slope in the pressure, where 1 Å³ is 6.24 meV/GPa. It's the crystal's change of volume at a fixed number of sites. An atom's listed neighbours are only its nearest, and may leave out bonds that are over about a tenth longer. A charged defect's values depend on where its electrons go, and have the Fermi level tied to the valence band's top unless they name the conduction band. Where a strain splits either edge, dipoles and slopes take its mean, while the series takes the highest valence state and the lowest conduction one. Under biaxial strain the crystal is a film on the named plane with a free face, and under uniaxial stress a bar along the named direction with free sides, both by linear elasticity. Slopes are for the printed orientation under each equivalent plane or direction. The series takes at each sign the one that lowers the energy most, as if the defect could turn. Each charge is oriented and turned by itself, so the difference of two charges' printed slopes needn't be a level's.", "notes": [], "host_crystal": {"space_group": "F-43m", "a_b_c_Å": {"HSE06": [6.141, 6.141, 6.141], "DD-r²SCAN": [6.122, 6.122, 6.122], "r²SCAN": [6.132, 6.132, 6.132]}, "volume_per_atom_Å3": {"HSE06": 28.94, "DD-r²SCAN": 28.68, "r²SCAN": 28.82}, "bulk_modulus_GPa": {"HSE06": 54, "DD-r²SCAN": 55, "r²SCAN": 54}, "elastic_constants_in_HSE06_GPa": {"C11": 87, "C12": 37, "C44": 44}, "band_gap_eV": {"HSE06": 0.73, "DD-r²SCAN": 0.73, "r²SCAN": 0.42}, "gap_under_pressure_meV_per_GPa": {"HSE06": 153.1, "DD-r²SCAN": 145.1, "r²SCAN": 141.1}, "dipole_to_add_per_unit_charge_for_the_conduction_band_in_HSE06_eV": [8.2, 8.2, 8.2, 0.0, 0.0, 0.0]}, "states": [{"charge": 0, "net_spin_μB": 1, "structure_in_HSE06": {"point_group_within_0.04_Å": "-42m", "in_words": "One Ti has 4 Sb at 2.73 Å, and lies on a site of Ga, which in the perfect crystal has 4 neighbours at a mean 2.66 Å. The largest moments, in μB, are 1.01 on Ti.", "nearest_atoms_Å": ["Ti 0.00 0.00 0.00", "Sb -1.60 1.57 1.57", "Sb -1.60 -1.57 -1.57", "Sb 1.60 1.57 -1.57", "Sb 1.60 -1.57 1.57"]}, "Bader_charges_and_volumes_in_HSE06": "Ti +1.35 e and 15.3 Å³; the perfect host's Ga +0.44 e and 20.6 Å³; the perfect host's Sb -0.44 e and 37.3 Å³", "elastic_dipole_eV": {"HSE06": [3.6, 2.2, 2.2, 0.0, 0.0, 0.0], "DD-r²SCAN": [3.8, 2.3, 2.3, 0.0, 0.0, 0.0], "r²SCAN": [3.6, 2.1, 2.1, 0.0, 0.0, 0.0]}, "relaxation_volume_Å3": {"HSE06": 8.0, "DD-r²SCAN": 8.1, "r²SCAN": 7.8}, "slopes_of_the_formation_energy": {"meV_per_%_of_biaxial_strain": {"(0 0 1), (0 1 0)": {"HSE06": -40, "DD-r²SCAN": -42, "r²SCAN": -39}, "(1 0 0)": {"HSE06": -13, "DD-r²SCAN": -13, "r²SCAN": -11}}, "meV_per_%_of_strain_under_uniaxial_stress": {"[1 1 0], [1 -1 0], [1 0 -1], [1 0 1]": {"HSE06": -19, "DD-r²SCAN": -20, "r²SCAN": -19}, "[0 1 1], [0 1 -1]": {"HSE06": -6, "DD-r²SCAN": -6, "r²SCAN": -5}}}}, {"charge": -1, "net_spin_μB": 2, "structure_in_HSE06": {"point_group_within_0.04_Å": "-43m", "in_words": "One Ti has 4 Sb at 2.75 Å, and lies on a site of Ga, which in the perfect crystal has 4 neighbours at a mean 2.66 Å. The largest moments, in μB, are 1.68 on Ti.", "nearest_atoms_Å": ["Ti 0.00 0.00 0.00", "Sb -1.59 -1.58 -1.59", "Sb 1.59 -1.59 1.59", "Sb -1.59 1.59 1.59", "Sb 1.58 1.59 -1.59"]}, "Bader_charges_and_volumes_in_HSE06": "Ti +1.18 e and 16.5 Å³", "elastic_dipole_eV": {"HSE06": [3.2, 3.2, 3.2, 0.0, 0.0, 0.0], "DD-r²SCAN": [3.1, 3.1, 3.1, 0.0, 0.0, 0.0], "r²SCAN": [2.7, 2.7, 2.7, 0.0, 0.0, 0.0]}, "relaxation_volume_Å3": {"HSE06": 9.6, "DD-r²SCAN": 9.0, "r²SCAN": 8.1}, "relaxation_volume_with_the_Fermi_level_at_the_conduction_band_Å3": {"HSE06": -14.9, "DD-r²SCAN": -14.3, "r²SCAN": -14.5}, "slopes_of_the_formation_energy": {"meV_per_%_of_biaxial_strain": {"(0 0 1), (0 1 0), (1 0 0)": {"HSE06": -37, "DD-r²SCAN": -36, "r²SCAN": -31}}, "meV_per_%_of_strain_under_uniaxial_stress": {"[1 1 0], [1 -1 0], [1 0 -1], [0 1 1], [0 1 -1], [1 0 1]": {"HSE06": -18, "DD-r²SCAN": -17, "r²SCAN": -15}}}}], "levels": [{"transition": "(0/-1)", "above_the_valence_band_eV": {"HSE06": 0.49, "DD-r²SCAN": 0.47, "r²SCAN": 0.4}, "growth_of_its_distance_from_the_valence_band_meV_per_GPa": {"HSE06": 10, "DD-r²SCAN": 5, "r²SCAN": 2}, "growth_of_its_distance_from_the_conduction_band_meV_per_GPa": {"HSE06": 143, "DD-r²SCAN": 140, "r²SCAN": 139}}], "agreement_of_the_methods": "Each of the defect's volumes and slopes has 3 methods. Of the 10 that aren't close to zero, they agree on every sign, and their range is a median 9% of the largest size. They agree on the order of the charges' volumes.", "series_in_HSE06": {"hydrostatic_pressure": {"volume_change_%": [-1.5, 0.0, 1.5], "pressure_GPa": [0.83, 0.0, -0.77], "band_gap_eV": [0.858, 0.734, 0.612], "charge_0": {"change_in_formation_energy_meV": [41, 0, -39], "mean_distance_from_Ti_to_its_4_nearest_Sb_Å": [2.717, 2.731, 2.744]}, "charge_-1": {"change_in_formation_energy_meV": [48, 0, -48], "mean_distance_from_Ti_to_its_4_nearest_Sb_Å": [2.735, 2.749, 2.763]}, "(0/-1)_above_the_valence_band_eV": [0.501, 0.494, 0.485]}, "biaxial_strain_on_(0 0 1)_unless_another_is_named": {"strain_%": [-2.0, -1.0, 0.0, 1.0, 2.0], "stress_GPa": [-2.0, -0.96, 0.0, 0.9, 1.73], "volume_change_per_unit_strain": 1.16, "band_gap_eV": [0.836, 0.788, 0.734, 0.565, 0.399], "rise_of_the_valence_top_beyond_its_mean_slope_meV": [84, 40, 0, 73, 143], "what_spin–orbit_coupling_would_add_to_that_rise_meV": [4, 1, 0, -33, -59], "charge_0": {"plane": ["(1 0 0)", "(1 0 0)", null, "(0 0 1)", "(0 0 1)"], "change_in_formation_energy_meV": [8, 9, 0, -45, -98], "mean_distance_from_Ti_to_its_4_nearest_Sb_Å": [2.713, 2.722, 2.731, 2.741, 2.751]}, "charge_-1": {"change_in_formation_energy_meV": [-23, -6, 0, -113, -227], "mean_distance_from_Ti_to_its_4_nearest_Sb_Å": [2.728, 2.738, 2.749, 2.76, 2.771]}, "(0/-1)_above_the_valence_band_eV": [0.463, 0.479, 0.494, 0.426, 0.365]}, "uniaxial_stress_along_[1 1 0]_unless_another_is_named": {"strain_%": [-1.0, 0.0, 1.0], "stress_GPa": [-0.93, 0.0, 0.88], "volume_change_per_unit_strain": 0.56, "band_gap_eV": [0.717, 0.734, 0.653], "rise_of_the_valence_top_beyond_its_mean_slope_meV": [61, 0, 34], "what_spin–orbit_coupling_would_add_to_that_rise_meV": [-27, 0, -6], "charge_0": {"direction": ["[0 1 1]", null, "[1 1 0]"], "change_in_formation_energy_meV": [3, 0, -22], "mean_distance_from_Ti_to_its_4_nearest_Sb_Å": [2.726, 2.731, 2.736]}, "charge_-1": {"change_in_formation_energy_meV": [-44, 0, -54], "mean_distance_from_Ti_to_its_4_nearest_Sb_Å": [2.744, 2.749, 2.754]}, "(0/-1)_above_the_valence_band_eV": [0.446, 0.494, 0.462]}}, "run_times": ["HSE06 relaxation and search for lower states of the perfect supercell, in the DFT code (256 atoms): 101 s on one H100.", "HSE06 relaxation and search for lower states, in the DFT code, 2 runs (256 atoms): 147 to 333 s each on one H100.", "HSE06 relaxations and searches for lower states under strain of the perfect supercell, in the DFT code, 5 runs (256 atoms): 193 to 389 s each on one H100.", "HSE06 relaxations and searches for lower states under strain, in the DFT code, 2 runs (256 atoms): 946 to 2,212 s each on one H100.", "DD-r²SCAN relaxation and search for lower states of the perfect supercell, in the DFT code (256 atoms): 137 s on one H100.", "DD-r²SCAN relaxation and search for lower states, in the DFT code, 2 runs (256 atoms): 170 to 293 s each on one H100.", "r²SCAN relaxation and search for lower states of the perfect supercell, in the DFT code (256 atoms): 336 s on 32 vCPUs (Intel Xeon).", "r²SCAN relaxation and search for lower states, in the DFT code, 2 runs (256 atoms): 1,170 to 2,643 s each on 32 vCPUs (AMD EPYC 9755, Intel Xeon 6975P-C)."]}